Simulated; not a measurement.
{"formula": "Nb6O13", "space_group": "C2/m", "property": "orbital make-up of the electronic states", "method": {"name": "r²SCAN, with Löwdin's projections of the states", "program": "our DFT code", "known_error": "In our tests on 61 crystals, our DFT code and VASP agreed within 0.05 eV on a centre and 1 point on a share nine times in ten, but another choice of orbitals often changes a share by 10 to 60% of itself, and typically moves a centre by 0.1 eV, or by 0.3 for an early metal's d and 0.7 for a metal's p."}, "notes": ["Our DFT code projects the states on free atoms' orbitals, made orthogonal by Löwdin's method, and our own script averages over energy, so counts and shares are approximate.", "A shell's centre is the mean energy of the middle 80% of its filled states, over all its element's atoms, and its marks are the means around their 10% and 90% points. Its count includes its share of the bonds, so a formally empty shell has one too.", "What a shell has below the lowest energy that is counted, as in the 2s bands of N, O and F, is left out, so its count can be short.", "Energies are from the Fermi level, and states are counted down to −12 eV. A shell may have gaps between its marks, so its centre is a mean and needn't be a level. Weight in a distant band can pull a mark far out, and the centre too.", "Densities of states are of both spins, and are converged to about 5%, except beside narrow peaks and in dips. Those at the Fermi level are averaged over about 0.1 eV, so beside a steep edge they take in its tail.", "The rest of the states lies in shells that aren't named, such as most elements' outer s, or in no orbital, as between the atoms. Most metals' empty p shells aren't projected on, so their neighbours' counts and shares take in part of that weight."], "structure": {"cell": {"a": 13.028, "b": 3.858, "c": 10.605, "beta": 103.14}, "sites": [["Nb", "4i", 0.0791, 0, 0.599], ["Nb", "4i", 0.1408, 0, 0.9736], ["Nb", "4i", 0.2109, 0, 0.3552], ["O", "2a", 0, 0, 0], ["O", "4i", 0.0752, 0, 0.3958], ["O", "4i", 0.1068, 0, 0.7983], ["O", "4i", 0.1813, 0, 0.1847], ["O", "4i", 0.2543, 0, 0.5955], ["O", "4i", 0.3157, 0, 0.0048], ["O", "4i", 0.3769, 0, 0.3991]], "relaxed_in": "r²SCAN", "starting_structure": "a guess, made by putting other elements into another crystal's structure, and relaxing or resizing it with learned potentials"}, "values": {"filled_shells": {"Nb 4d": {"electrons_per_atom": 2.7, "centre_eV": -5.95, "lower_mark_eV": -8.3, "upper_mark_eV": -0.6}, "O 2p": {"electrons_per_atom": 4.8, "centre_eV": -5.9, "lower_mark_eV": -8.1, "upper_mark_eV": -4.2}}, "states_at_the_fermi_level_per_eV_per_atom": 0.35, "mean_states_per_eV_per_atom_in_ranges_from_the_fermi_level": {"−1.5 to 0 eV": 0.14, "−0.3 to 0 eV": 0.26, "0 to 0.3 eV": 0.37, "0 to 1.5 eV": 0.43}, "shares_at_the_fermi_level_percent": {"Nb 4d": 83, "O 2p": 13, "the rest": 4}, "states_at_the_fermi_level_per_eV_per_atom_of_its_element": {"Nb 4d": 0.93, "O 2p": 0.068}}, "ground_state": {"method": "r²SCAN", "program": "our DFT code", "energy_above_hull_meV_per_atom": 32, "magnetic_order": "none"}, "notes_on_the_results": {"notes": ["Within 1.5 eV of the Fermi level the density of states, per eV and atom and averaged over about 0.1 eV, is highest (0.61) at +0.70 eV. Unaveraged, it is under 0.002, as in a gap or a very light band, from about −3.62 to −1.22 eV."]}, "run_times": {"this_property": ["Our DFT code, r²SCAN single point with density of states (19 atoms, 400 k-points, 2,268-point k-mesh for the density of states): 94 s on 16 vCPUs (AMD EPYC)."]}}